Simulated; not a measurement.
{"formula": "Fr2Rb3H5", "space_group": "C2/m", "property": "Bader charges", "method": {"name": "r²SCAN+rVV10, with Bader's analysis of the density", "program": "our DFT code", "known_error": "In our tests on over 100 crystals, our DFT code's and VASP's mean charges of an element differed by 0.01 e in the median, and by about 0.3 e at most, in perchlorates, where our DFT code's match a calculation with all the electrons."}, "notes": ["A Bader charge is not an oxidation state: in a salt it's usually smaller, and in an alloy it also counts how the atoms share the space.", "Our own script averages the atoms' charges, and gives any maximum of the density on a bond between two like atoms of a non-metal or metalloid to those atoms.", "The values leave out spin–orbit coupling.", "The remaining notes are on the crystal's structure and ground state.", "Nearly all the compounds of Fr from which the hull is built are copies of like elements' compounds, so a missing competing phase is likelier than usual.", "The gap in r²SCAN+rVV10 is typically 20 to 30% too narrow, by our tests."], "values": {"mean_charges_e": {"Fr": 0.76, "Rb": 0.77, "H": -0.76}, "mean_basin_volumes_Å3": {"Fr": 47.9, "Rb": 31.5, "H": 20.2}}, "structure": {"cell": {"a": 15.228, "b": 4.318, "c": 10.945, "beta": 125.67}, "sites": [["Fr", "4i", 0.1749, 0, 0.7701], ["Rb", "2a", 0, 0, 0], ["Rb", "4i", 0.3875, 0, 0.6236], ["H", "2d", 0, 0.5, 0.5], ["H", "4i", 0.1979, 0, 0.3105], ["H", "4i", 0.408, 0, 0.0858]], "relaxed_in": "r²SCAN+rVV10", "starting_structure": "a guess, made by putting other elements into another crystal's structure, with its cell estimated from like compounds, by learned potentials and a fit to DFT's volumes"}, "ground_state": {"method": "r²SCAN+rVV10", "program": "our DFT code", "energy_above_hull_meV_per_atom": 21, "magnetic_order": "none"}, "run_times": {"this_property": ["Our DFT code, r²SCAN+rVV10 single point with Bader charges (10 atoms, 135 k-points): 18 s on 16 vCPUs (Intel Xeon)."]}}